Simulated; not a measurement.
{"formula": "Au3ZrTe4", "space_group": "P-43m", "property": "orbital make-up of the electronic states", "method": {"name": "r²SCAN+rVV10, with Löwdin's projections of the states", "program": "our DFT code", "known_error": "In our tests on 61 crystals, our DFT code and VASP agreed within 0.05 eV on a centre and 1 point on a share nine times in ten, but another choice of orbitals often changes a share by 10 to 60% of itself, and typically moves a centre by 0.1 eV, or by 0.3 for an early metal's d and 0.7 for a metal's p."}, "notes": ["Our DFT code projects the states on free atoms' orbitals, made orthogonal by Löwdin's method, and our own script averages over energy, so counts and shares are approximate.", "A shell's centre is the mean energy of the middle 80% of its filled states, over all its element's atoms, and its marks are the means around their 10% and 90% points. Its count includes its share of the bonds, so a formally empty shell has one too.", "Energies are from the Fermi level, and states are counted down to −12 eV, or −17 for Zr 4d, Te 5s and Te 5p. A shell may have gaps between its marks, so its centre is a mean and needn't be a level. Weight in a distant band can pull a mark far out, and the centre too.", "Densities of states are of both spins, and are converged to about 5%, except beside narrow peaks and in dips. Those at the Fermi level are averaged over about 0.1 eV, so beside a steep edge they take in its tail.", "The rest of the states lies in shells that aren't named, such as most elements' outer s, or in no orbital, as between the atoms. Most metals' empty p shells aren't projected on, so their neighbours' counts and shares take in part of that weight.", "These states are calculated without spin–orbit coupling, which would split Au 5d and Te 5p."], "structure": {"cell": {"a": 6.167}, "sites": [["Au", "3c", 0, 0.5, 0.5], ["Zr", "1b", 0.5, 0.5, 0.5], ["Te", "4e", 0.2334, 0.2334, 0.2334]], "relaxed_in": "r²SCAN+rVV10", "starting_structure": "a guess, made by putting other elements into a known structure and scaling its cell"}, "values": {"filled_shells": {"Au 5d": {"electrons_per_atom": 9.7, "centre_eV": -4.3, "lower_mark_eV": -5.3, "upper_mark_eV": -2.2}, "Zr 4d": {"electrons_per_atom": 3.1, "centre_eV": -2.29, "lower_mark_eV": null, "upper_mark_eV": -0.5}, "Te 5s": {"electrons_per_atom": 1.9, "centre_eV": -11.19, "lower_mark_eV": -11.9, "upper_mark_eV": -6.0}, "Te 5p": {"electrons_per_atom": 4.3, "centre_eV": -2.78, "lower_mark_eV": -5.4, "upper_mark_eV": -0.5}}, "states_at_the_fermi_level_per_eV_per_atom": 0.49, "mean_states_per_eV_per_atom_in_ranges_from_the_fermi_level": {"−1.5 to 0 eV": 0.75, "−0.3 to 0 eV": 0.9, "0 to 0.3 eV": 0.32, "0 to 1.5 eV": 0.084}, "shares_at_the_fermi_level_percent": {"Te 5p": 58, "Au 5d": 21, "Zr 4d": 16, "Te 5s": 1, "the rest": 5}, "states_at_the_fermi_level_per_eV_per_atom_of_its_element": {"Au 5d": 0.27, "Zr 4d": 0.62, "Te 5s": 0.005, "Te 5p": 0.57}}, "ground_state": {"method": "r²SCAN+rVV10", "program": "our DFT code", "energy_above_hull_meV_per_atom": 52, "magnetic_order": "none"}, "notes_on_the_results": {"notes": ["Part of Zr 4d lies far down, among the s bands, which pull its lower mark down to −7.0 eV, so that isn't given as a value.", "Within 1.5 eV of the Fermi level the density of states, per eV and atom and averaged over about 0.1 eV, is highest (1.33) at the lower end of that range. Within 1.5 eV of the Fermi level it is lowest (0.000) at +1.15 eV."]}, "run_times": {"this_property": ["Our DFT code, r²SCAN+rVV10 single point with density of states (8 atoms, 6×6×6 k-mesh, 11×11×11 k-mesh for the density of states): 44 s on 4 vCPUs (AMD EPYC)."]}}